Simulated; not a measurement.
{"reaction": "MoO2(acac)2 + SiH4 → MoO2(SiH3)(acac) + Hacac", "what": "Silylation in the gas: the SiH3 of SiH4 takes the place of acac on Mo, and that leaves with its H.", "abbreviations": {"Hacac": "acetylacetone (enol), C5H8O2", "acac": "acetylacetonate, C5H7O2"}, "about": "One reaction of two uncharged molecules in the gas. The first is a precursor for atomic layer or chemical vapour deposition, a fragment of one or the product of its earlier exchanges, and the other a co-reactant, etchant, by-product or radical that it may meet. Such reactions run where doses overlap, and are only analogues of those on a surface. The reaction was listed by rule, so the same pair may react faster in another way, and its molecules may never have been made. Each is taken as a monomer, though some, such as BH3 and many of Al's, dimerise. Formulas show which atoms are joined, and no multiple bonds.", "method": {"program": "PySCF 2.15.1, in Gaussian basis sets with density fitting. Elements beyond Kr have scalar-relativistic core potentials, and lighter ones no relativity.", "search": "The learned potential OrbMol-v2 searched each molecule's shapes, conformers and spins. It sought the path from random guesses with the bonds half made, and by drawing the free molecules together, and followed each saddle down on both sides. Isomers of one complex are taken to interconvert freely.", "structures": "The lowest few forms of each molecule and the lowest path's saddles were relaxed in ωB97X-D3(BJ), in def2-TZVP with def2-SVP on C and H. So were that path's intermediates, and the reactants' complex and the deepest one where the potential binds them by over 34 kJ/mol, in one whole spin. That functional also gave the harmonic vibrations (by finite differences), the dipoles, the Mayer bond orders and the Hirshfeld charges, whose free atoms are spherical, spin-restricted Hartree–Fock ones. A structure that is marked as repeated is ωB97X-V's instead, as are its vibrations.", "energies": "Single points on those structures in def2-TZVPD, with no counterpoise correction. ωB97M-V is the main method, and each molecule has the spin that is lowest in it. Open shells are unrestricted, and so is a singlet saddle, pair's complex or molecule with a partly filled d shell, where ωB97X-D3(BJ) finds that lower. Those states were tested for stability only in that functional, from which the others start. The d⁰ molecules of Cr, Ru and Os were tested too, unless a doubt says otherwise, but are taken as open shells only where all four functionals prefer that by 8 kJ/mol or more, since exact exchange favours it. Other singlet molecules are restricted and untested. r²SCAN has no exact exchange, and usually puts barriers too low. Spin–orbit coupling is left out, but for the levels of free O, OH and halogen atoms, which are from separate first-order PBE0 runs in our DFT code.", "thermal_terms": "Ideal gases at 1 bar, of rigid rotors with unscaled harmonic vibrations, each in one conformer. The entropy of modes under about 100 cm⁻¹ is damped by Grimme's formula. All the methods share these terms.", "rates": "Transition-state theory from the free reactants over each saddle, with Eckart's tunnelling. That is in series with their meeting, as hard spheres 5 Å across, and with the products' parting, by detailed balance with such a meeting (or for a single product, with its falling apart at kT/h). They're forward rates, in the limit of high pressure, with any complex in a steady state. An error of 10 kJ/mol changes one eightfold at 300 °C. The shared entropies' error can be tenfold too, and isn't in the spread."}, "known_errors": ["Against measurements on small molecules, ωB97M-V missed three of our five marks. Its reaction enthalpies are off by 7 kJ/mol on average (8%) in 27 cases with no transition metal, which passed, and by 20 (24%) in 14 with one, which missed. Its 16 rates of abstraction are off threefold on average, which passed. Its 12 other rates are off twentyfold, and their changes between like cases by 106%, which missed. The worst are its only two of transition metals: Ti(NMe2)4 with NH3 is ten million times too slow, for no known reason, and Fe(CO)4 with H2, which changes spin, 20,000 times too fast. Its 20 activation energies are off by 7 kJ/mol (42%), which missed. In that order CCSD(T), which lacks that Ti case, is off by 6%, 16%, elevenfold, eightfold and 21%. Four more cases have no calculated rate. Nearly all the rates are of silanes and germanes, and none is of Mo, W, Ru, Rh or Ir, nor of an exchange between centres, a silylation, an addition to an oxo or a transfer of O.", "In 47 random cases with a rate, most of them small, a separate search from other random starts gave one over ten times higher in 1 (2%), by 300,000 times, and over ten times lower in 2.", "DFT refines only the potential's lowest saddle for a stage, unless that fails. "], "molecules": {"MoO2(acac)2": {"spin": "singlet", "reacting_bonds": ["Mo–O 2.00 Å, order 0.58; summed over that group's 2 donor atoms, 0.95"], "charges_e": ["Mo +0.93"], "dipole_D": 7.13, "symmetry_number": 2}, "SiH4": {"spin": "singlet", "reacting_bonds": ["H–Si 1.48 Å, order 0.96"], "dipole_D": 0.0, "symmetry_number": 12}, "MoO2(SiH3)(acac)": {"spin": "singlet", "reacting_bonds": ["Mo–Si 2.55 Å, order 0.94"], "charges_e": ["Mo +0.80"], "dipole_D": 7.55, "symmetry_number": 1}, "Hacac": {"spin": "singlet", "reacting_bonds": ["H–O 1.01 Å, order 0.86"], "dipole_D": 3.23, "symmetry_number": 1}}, "reaction_enthalpy_at_298_K_kJ_mol": {"ωB97M-V": 98.3, "PW6B95-D3(BJ)": 96.5, "PBE0-D3(BJ)": 84.4, "r²SCAN-D4": 113.7, "range": "29.3 kJ/mol, 30% of their mean size", "signs": "agree"}, "of_which_zero_point_kJ_mol": 9.1, "reaction_entropy_at_298_K_J_mol_K": 61.6, "ωB97M-V_reaction_free_energy_at_1_bar_kJ_mol": {"100 °C": 74.9, "200 °C": 68.2, "300 °C": 61.5, "400 °C": 54.8}, "paths": [{"whole_spin": "singlet", "tries": 144, "path": "The lowest found. A lower one may exist.", "stages": [{"repeated": "So it was repeated in ωB97X-V, which gave any structure and vibrations here. ", "saddle_between": "the reactants' complex and the products' complex, by descents on the potential, whose saddle is like this one", "imaginary_mode_cm-1": "1351i", "enthalpy_over_the_free_reactants_at_298_K_kJ_mol": {"ωB97M-V": 202.7, "PW6B95-D3(BJ)": 194.1, "PBE0-D3(BJ)": 178.8, "r²SCAN-D4": 184.4, "range": "23.9 kJ/mol, 13% of their mean size", "signs": "agree"}, "of_which_zero_point_kJ_mol": -2.1, "entropy_at_298_K_J_mol_K": -139.2, "parting": ["Mo–O 2.13 Å, order 0.38; summed over that group's 2 donor atoms, 0.41", "H–Si 1.76 Å, order 0.35"], "forming": ["Mo–Si 2.85 Å, order 0.58", "H–O 1.39 Å, order 0.25"], "other_bonds_between_the_two": ["Mo–H 2.07 Å, order 0.25"], "charge_on_the_first_reactants_atoms_e": -0.04, "structure_Å": "Mo 0.00 0.00 0.00; C 2.21 -1.62 -3.42; H 1.70 -1.01 -4.18; H 2.66 -2.50 -3.90; H 3.00 -0.99 -2.97; C 1.21 -1.99 -2.35; O 0.67 -1.00 -1.75; C 0.90 -3.34 -2.14; H 1.42 -4.07 -2.77; C -0.17 -3.82 -1.34; C -0.58 -5.27 -1.46; H -0.48 -5.74 -0.47; H -1.65 -5.31 -1.73; H 0.01 -5.83 -2.20; O -0.84 -3.12 -0.53; C 4.55 -0.30 0.00; H 4.72 -0.29 1.09; H 4.57 -1.35 -0.32; H 5.35 0.26 -0.51; C 3.17 0.27 -0.28; O 2.21 -0.31 0.29; C 3.04 1.39 -1.14; H 3.94 1.83 -1.57; C 1.83 2.02 -1.40; C 1.75 3.26 -2.24; H 1.29 4.07 -1.66; H 1.10 3.06 -3.11; H 2.75 3.58 -2.59; O 0.67 1.63 -0.95; O -1.59 -0.08 -0.48; O -0.10 0.53 1.59; Si 0.51 -2.23 1.69; H -0.70 -2.74 2.39; H 1.33 -1.41 2.61; H -0.23 -2.06 0.11; H 1.34 -3.36 1.19"}], "lowest_complexes_found": [{"what": "the products' complex", "enthalpy_over_the_free_reactants_at_298_K_kJ_mol": {"ωB97M-V": 42.4, "PW6B95-D3(BJ)": 44.2, "PBE0-D3(BJ)": 36.3, "r²SCAN-D4": 59.1, "range": "22.8 kJ/mol, 50% of their mean size", "signs": "agree"}, "entropy_at_298_K_J_mol_K": -130.5, "parting": ["Mo–O 2.43 Å, order 0.16", "H–Si 3.47 Å, order 0.00"], "forming": ["Mo–Si 2.56 Å, order 0.94", "H–O 1.00 Å, order 0.87"], "charge_on_the_first_reactants_atoms_e": -0.02}]}], "rates": {"°C": [100, 200, 300, 400], "log10_rate_constant_cm3_per_molecule_and_s": {"ωB97M-V": [-41.5, -35.6, -31.7, -28.9], "PW6B95-D3(BJ)": [-40.3, -34.7, -30.9, -28.3], "PBE0-D3(BJ)": [-38.2, -33.0, -29.5, -27.1], "r²SCAN-D4": [-38.9, -33.6, -30.0, -27.5], "range": [3.3, 2.6, 2.2, 1.8]}, "ωB97M-V_log10_chance_per_collision": [-32.1, -26.3, -22.4, -19.7], "ωB97M-V_limited_at_300_°C_by": "a saddle", "ωB97M-V_tunnelling_factor_at_the_highest_saddle": [4.3, 2.2, 1.7, 1.5]}, "doubts": ["Some of these results are doubtful; see the notes after them."], "notes_on_the_results": {"doubts": ["In ωB97X-D3(BJ) MoO2(SiH3)(acac) has a singlet form at least 45 kJ/mol lower, in which a new O–Si bond has formed, so it may not last."]}, "run_times": ["search over shapes, conformers and spins, with the learned potential OrbMol-v2 (31 atoms): 189 s on 16 vCPUs (AMD EPYC).", "ωB97X-D3(BJ) relaxations and vibrations, and single points in four functionals, in PySCF (31 atoms): 3,719 s on 32 vCPUs (AMD EPYC).", "search over shapes, conformers and spins, with the learned potential OrbMol-v2, 3 runs (5 to 21 atoms): 13 to 80 s each on 4 vCPUs (AMD EPYC, Intel Xeon).", "ωB97X-D3(BJ) relaxations and vibrations, and single points in four functionals, in PySCF (5 atoms): 24 s on 4 vCPUs (AMD EPYC).", "ωB97X-D3(BJ) relaxations and vibrations, and single points in four functionals, in PySCF (21 atoms): 2,485 s on 16 vCPUs (AMD EPYC).", "ωB97X-D3(BJ) relaxations and vibrations, and single points in four functionals, in PySCF (15 atoms): 399 s on 8 vCPUs (AMD EPYC).", "search for a reaction's path, with the learned potential OrbMol-v2, 2 runs (36 atoms): 1,560 to 1,926 s each on 16 vCPUs (AMD EPYC, Intel Xeon).", "ωB97X-D3(BJ) saddle search and vibrations, and single points in four functionals, in PySCF (36 atoms): 7,703 s on 32 vCPUs (AMD EPYC).", "ωB97X-V saddle search and vibrations, and single points in four functionals, in PySCF (36 atoms): 12,998 s on 32 vCPUs (AMD EPYC).", "ωB97X-D3(BJ) relaxation of a complex, its vibrations, and single points in four functionals, in PySCF (36 atoms): 7,335 s on 32 vCPUs (Intel Xeon)."]}